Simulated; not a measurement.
{"formula": "Li5Rh3O8", "space_group": "P-1", "property": "orbital make-up of the electronic states", "method": {"name": "r²SCAN, with Löwdin's projections of the states", "program": "our DFT code", "known_error": "In our tests on 61 crystals, our DFT code and VASP agreed within 0.05 eV on a centre and 1 point on a share nine times in ten, but another choice of orbitals often changes a share by 10 to 60% of itself, and typically moves a centre by 0.1 eV, or by 0.3 for an early metal's d and 0.7 for a metal's p."}, "notes": ["Our DFT code projects the states on free atoms' orbitals, made orthogonal by Löwdin's method, and our own script averages over energy, so counts and shares are approximate.", "A shell's centre is the mean energy of the middle 80% of its filled states, over all its element's atoms, and its marks are the means around their 10% and 90% points. Its count includes its share of the bonds, so a formally empty shell has one too.", "What a shell has below the lowest energy that is counted, as in the 2s bands of N, O and F, is left out, so its count can be short.", "Energies are from the valence-band top, and states are counted down to −12 eV. A shell may have gaps between its marks, so its centre is a mean and needn't be a level. Weight in a distant band can pull a mark far out, and the centre too.", "The shares of the highest filled and the lowest empty state are means over any states that are degenerate with them. Those within 0.3 eV can differ, since a flatter band nearby can outweigh that state.", "The rest of the states lies in shells that aren't named, such as most elements' outer s, or in no orbital, as between the atoms. Most metals' empty p shells aren't projected on, so their neighbours' counts and shares take in part of that weight.", "The remaining notes are on the crystal's structure and ground state.", "r²SCAN can choose the wrong magnetic order, or give one to a crystal that really has none."], "caution": "The crystal's structure or ground state is in some doubt; see the notes after the results.", "values": {"filled_shells": {"Rh 4d": {"electrons_per_atom": 7.1, "centre_eV": -3.03, "lower_mark_eV": -6.3, "upper_mark_eV": -0.3}, "O 2p": {"electrons_per_atom": 5.0, "centre_eV": -3.9, "lower_mark_eV": -6.2, "upper_mark_eV": -1.1}}, "shares_within_0.3_eV_of_the_valence_band_top_percent": {"Rh 4d": 60, "O 2p": 37, "the rest": 2}, "shares_within_0.3_eV_of_the_conduction_band_bottom_percent": {"Rh 4d": 58, "O 2p": 40, "the rest": 2}, "shares_of_the_highest_filled_state_percent": {"Rh 4d": 63, "O 2p": 35, "the rest": 3}, "shares_of_the_lowest_empty_state_percent": {"Rh 4d": 56, "O 2p": 42, "the rest": 2}, "other_spins_edge_below_the_valence_band_top_eV": 0.12, "other_spins_edge_above_the_conduction_band_bottom_eV": 2.03, "top_and_bottom_have_opposite_spins": false}, "structure": {"cell": {"a": 5.047, "b": 5.116, "c": 5.984, "alpha": 89.84, "beta": 72.53, "gamma": 80.18}, "sites": [["Li", "1a", 0, 0, 0], ["Li", "2i", 0.4957, 0.2388, 0.8826], ["Li", "2i", 0.4962, 0.76, 0.6326], ["Rh", "1b", 0, 0, 0.5], ["Rh", "2i", 0.0003, 0.5002, 0.2452], ["O", "2i", 0.2307, 0.1342, 0.6802], ["O", "2i", 0.2354, 0.607, 0.9399], ["O", "2i", 0.2341, 0.1325, 0.2016], ["O", "2i", 0.2324, 0.6248, 0.4415]], "relaxed_in": "r²SCAN", "starting_structure": "a guess, made by putting other elements into another crystal's structure, and relaxing or resizing it with learned potentials"}, "ground_state": {"method": "r²SCAN", "program": "our DFT code", "energy_above_hull_meV_per_atom": 0, "magnetic_order": "ferromagnetic"}, "notes_on_the_results": {"notes": ["The remaining notes are on the crystal's structure and ground state.", "Without a U, the gap in r²SCAN of a compound with moments on an open d shell can be several times too narrow.", "The ground state leaves out spin–orbit coupling, which is strong on Rh, and can change or remove the moments, and with them the order and any gap."]}, "run_times": {"this_property": ["Our DFT code, r²SCAN single point with density of states (16 atoms, 180 k-points, 1,320-point k-mesh for the density of states, spin-polarised): 96 s on 16 vCPUs (Intel Xeon)."]}}